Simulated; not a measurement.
{"series": "Ordered monolayers: R = undec-10-enyl; bare rutile SnO₂(110); 4.66 molecules per nm²", "what_changes": "the head", "about": "These values are gathered from the members' own records, and the series may have further members that aren't given here. A pair of members is compared in the methods that have both. The methods disagree on it if two put it in opposite orders, each by more than any stated margin, and it's otherwise too close to tell if one is within that margin. Signs are counted likewise. A percentage is null where the mean size is within the margin. Agreement between methods doesn't show that they're right.", "quantities": [{"quantity": "the energy of the equation, per molecule, in eV", "methods_and_checks": ["Plane-wave PAW DFT in VASP 6.6.1, at 0 K with no vibrations. rev-vdW-DF2 relaxed the structures, and r²SCAN+rVV10, optB88-vdW and BEEF-vdW are single points on those. These calculations missed our marks against measured monolayers, as their changes of work function are off by 69 to 87%, mostly too negative, and their energies are unchecked. A second, harder search of 55 random layers found a packing over 0.1 eV lower for 3 of them, by up to 0.3 eV (16%). It moved their changes of work function, which depend strongly on the packing, by about 0.14 eV (12%) on average, and by up to 1.6 eV."], "members": [{"member": "R–COOH → RCOO* + H*", "note": "Not every molecule has a bond to the face, going by distances. Protons moved as it relaxed. In each cell the molecules have given 1 to the face, where by the equation they give 2. The values are of the relaxed structure.", "rev-vdW-DF2": -2.59, "r²SCAN+rVV10": -2.86, "optB88-vdW": -3.06, "BEEF-vdW": -2.12}, {"member": "R–PO(OH)₂ → RPO₃H* + H*", "note": "Not every molecule has a bond to the face, going by distances. Protons moved as it relaxed. In each cell the molecules have given 1 to the face, where by the equation they give 2. The values are of the relaxed structure.", "rev-vdW-DF2": -3.32, "r²SCAN+rVV10": -3.67, "optB88-vdW": -3.82, "BEEF-vdW": -2.58}, {"member": "R–SH → RS* + H*", "note": "The layer closes the slab's gap, so electrons pass between the molecules and the slab. These functionals' gaps are too small, so the change of work function may be far off: for a thiol on SnO₂ that transfer made about 1 eV (40%) of it.", "rev-vdW-DF2": -2.04, "r²SCAN+rVV10": -2.2, "optB88-vdW": -2.42, "BEEF-vdW": -1.5}], "agreement": {"margin": 0.1, "all methods": {"on_each_member's_sign": {"agree": 3, "disagree": 0}, "on_each_pair's_order": {"agree": 3, "disagree": 0}}, "r²SCAN+rVV10 against rev-vdW-DF2": {"on_each_member's_sign": {"agree": 3, "disagree": 0}, "on_each_pair's_order": {"agree": 3, "disagree": 0}, "mean_difference": -0.26, "mean_absolute_difference_as_percent_of_the_mean_size": 9.8, "mean_absolute_difference_in_changes_between_members_as_percent_of_their_mean_size": 14.8}, "optB88-vdW against rev-vdW-DF2": {"on_each_member's_sign": {"agree": 3, "disagree": 0}, "on_each_pair's_order": {"agree": 3, "disagree": 0}, "mean_difference": -0.45, "mean_absolute_difference_as_percent_of_the_mean_size": 17.0, "mean_absolute_difference_in_changes_between_members_as_percent_of_their_mean_size": 9.4}, "BEEF-vdW against rev-vdW-DF2": {"on_each_member's_sign": {"agree": 3, "disagree": 0}, "on_each_pair's_order": {"agree": 3, "disagree": 0}, "mean_difference": 0.583, "mean_absolute_difference_as_percent_of_the_mean_size": 22.0, "mean_absolute_difference_in_changes_between_members_as_percent_of_their_mean_size": 21.1}}}, {"quantity": "the change of work function, in eV", "methods_and_checks": ["Plane-wave PAW DFT in VASP 6.6.1, at 0 K with no vibrations. rev-vdW-DF2 relaxed the structures, and r²SCAN+rVV10, optB88-vdW and BEEF-vdW are single points on those. These calculations missed our marks against measured monolayers, as their changes of work function are off by 69 to 87%, mostly too negative, and their energies are unchecked. A second, harder search of 55 random layers found a packing over 0.1 eV lower for 3 of them, by up to 0.3 eV (16%). It moved their changes of work function, which depend strongly on the packing, by about 0.14 eV (12%) on average, and by up to 1.6 eV."], "members": [{"member": "R–COOH → RCOO* + H*", "note": "Not every molecule has a bond to the face, going by distances. Protons moved as it relaxed. In each cell the molecules have given 1 to the face, where by the equation they give 2. The values are of the relaxed structure.", "rev-vdW-DF2": -1.78, "r²SCAN+rVV10": -1.84, "optB88-vdW": -1.78, "BEEF-vdW": -1.72}, {"member": "R–PO(OH)₂ → RPO₃H* + H*", "note": "Not every molecule has a bond to the face, going by distances. Protons moved as it relaxed. In each cell the molecules have given 1 to the face, where by the equation they give 2. The values are of the relaxed structure.", "rev-vdW-DF2": -1.78, "r²SCAN+rVV10": -1.81, "optB88-vdW": -1.78, "BEEF-vdW": -1.71}, {"member": "R–SH → RS* + H*", "note": "The layer closes the slab's gap, so electrons pass between the molecules and the slab. These functionals' gaps are too small, so the change of work function may be far off: for a thiol on SnO₂ that transfer made about 1 eV (40%) of it.", "rev-vdW-DF2": -2.36, "r²SCAN+rVV10": -2.02, "optB88-vdW": -2.37, "BEEF-vdW": -2.2}], "agreement": {"margin": 0.3, "all methods": {"on_each_member's_sign": {"agree": 3, "disagree": 0}, "on_each_pair's_order": {"agree": 0, "disagree": 0, "too_close_to_tell": 3}}, "r²SCAN+rVV10 against rev-vdW-DF2": {"on_each_member's_sign": {"agree": 3, "disagree": 0}, "on_each_pair's_order": {"agree": 0, "disagree": 0, "too_close_to_tell": 3}, "mean_difference": 0.0833, "mean_absolute_difference_as_percent_of_the_mean_size": 7.3, "mean_absolute_difference_in_changes_between_members_as_percent_of_their_mean_size": 69.0}, "optB88-vdW against rev-vdW-DF2": {"on_each_member's_sign": {"agree": 3, "disagree": 0}, "on_each_pair's_order": {"agree": 2, "disagree": 0, "too_close_to_tell": 1}, "mean_difference": -0.00333, "mean_absolute_difference_as_percent_of_the_mean_size": 0.2, "mean_absolute_difference_in_changes_between_members_as_percent_of_their_mean_size": 1.7}, "BEEF-vdW against rev-vdW-DF2": {"on_each_member's_sign": {"agree": 3, "disagree": 0}, "on_each_pair's_order": {"agree": 2, "disagree": 0, "too_close_to_tell": 1}, "mean_difference": 0.0967, "mean_absolute_difference_as_percent_of_the_mean_size": 4.9, "mean_absolute_difference_in_changes_between_members_as_percent_of_their_mean_size": 17.2}}}]}